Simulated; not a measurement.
{"property": "energy of slip along a plane", "host": "SiC", "host_structure": "4H", "slip": "slip by 1/3[2 -1 -1 0] on (0 0 0 1), in the shuffle set", "condition": "2×10²⁰ free electrons per cm³", "series": ["The slip by 1/3[2 -1 -1 0] on (0 0 0 1), in the shuffle set in 4H-SiC, by free carriers"], "definition": "It's the generalised stacking-fault energy: the excess over the perfect crystal, for each unit of area, as the crystal above a plane slips on that below. Its highest value is the unstable fault energy, and isn't a dislocation's Peierls barrier. On the straight path the atoms and the cell relax only along the normal. Its second half mirrors its first. On the free path they also relax sideways, at right angles to the vector. No atom relaxes along the vector, and the plane keeps its smallest cell, so a lower route may exist. Where the plane has unlike gaps between its layers of atoms, the curve is for one of them, which the structure shows. The carriers have a uniform background of opposite charge in place of dopants, in the neutral crystal's lattice. The smearing weakens their binding, and a deep level can draw only on the carriers of this short cell.", "method": "r²SCAN, with plane waves and PAW, in a leaning periodic cell of 16 atoms with no vacuum, and one slip plane in its 20 Å. The learned potential PET-MAD mapped 121 shifts, up to 1.1 Å to either side of the straight path, in the unstrained neutral crystal. Its lowest route gave the free path's starts. The plane waves faded out smoothly about a cutoff of 390 eV, with Gaussian smearing of 0.1 eV, and energies are taken to zero width. It was relaxed on 12×12×1 (generalised) k-points, and its energy is on 26×26×2 (generalised). The DFT code's search for lower electronic states ran on each final structure, and included magnetic ones. HSE06, PBEsol and LDA repeated the highest points as single points on r²SCAN's structures, at 390, 390 and 390 eV. The structures were scaled by 1.000 for PBEsol and 0.994 for LDA, which brings the pure host to that functional's own volume. HSE06 took the coarser mesh, and its energies add r²SCAN's change from that to the finer one. There is no spin–orbit coupling, and no vibration or temperature. Neighbours are listed out to 2.30 Å, or to 1.22 times the nearest one's distance if that is more.", "known_errors": "The energy of slip hasn't been checked against measurements. Cells half as long again moved six curves' tops by 0.3% on average. A search on a wider grid, with about four times the points, found no lower unbroken path for any of 20 curves drawn at random. The effect of strain or of carriers hasn't been checked against measurements.", "geometry_r2SCAN": {"vector_in_the_printed_cells_ang": [-1.539, 2.665, 0.0], "its_length_ang": 3.078, "gap_between_the_atomic_planes_ang": 1.895}, "straight_path": {"highest_energy_mJ_per_m2": {"r2SCAN": 4198, "HSE06": 4270, "PBEsol": 3799, "LDA": 3922}, "agreement": "The methods agree on the sign. They span 471, or 12% of their mean size.", "its_share_of_the_vector": 0.5, "steepest_slope_r2SCAN_GPa": 43.77, "curve_r2SCAN": {"share_of_the_vector": [0.083, 0.167, 0.25, 0.333, 0.417, 0.5], "energy_mJ_per_m2": [204, 803, 1741, 2848, 3799, 4198], "restoring_stress_GPa": [15.85, 30.61, 41.51, 42.62, 28.8, 0.0], "expansion_along_the_normal_ang": [0.0, 0.01, 0.03, 0.06, 0.1, 0.11], "shortest_distance_across_the_plane_ang": ["Si–C 1.91", "Si–C 1.95", "Si–C 2.03", "Si–C 2.16", "Si–C 2.32", "Si–C 2.48"]}, "at_the_highest_point_r2SCAN": {"on_the_coarser_mesh_mJ_per_m2": 4193, "nearest_inequivalent_atoms": [{"element": "Si", "height_ang": -3.54, "neighbours_ang": "3 C at 1.883, 1 C at 1.896", "bader_charge_e": 2.88}, {"element": "C", "height_ang": -1.65, "neighbours_ang": "4 Si at 1.899", "bader_charge_e": -2.82}, {"element": "Si", "height_ang": -0.97, "neighbours_ang": "3 C at 1.900", "bader_charge_e": 2.57}, {"element": "C", "height_ang": 0.97, "neighbours_ang": "3 Si at 1.883", "bader_charge_e": -2.64}, {"element": "Si", "height_ang": 1.6, "neighbours_ang": "3 C at 1.883, 1 C at 1.902", "bader_charge_e": 2.87}, {"element": "C", "height_ang": 3.5, "neighbours_ang": "3 Si at 1.883, 1 Si at 1.902", "bader_charge_e": -2.89}], "cell_ang": [[3.078, 0.0, 0.0], [1.539, 2.665, 0.0], [-0.769, 1.333, 20.266]], "atoms_ang": ["C 3.078 1.777 0.890", "Si 1.539 2.665 1.511", "C 1.539 2.665 3.402", "Si 1.539 0.888 4.033", "C 1.539 0.888 5.929", "Si 1.539 2.665 6.553", "C 1.539 2.665 8.449", "Si 3.078 1.777 9.120", "C 2.308 3.110 11.067", "Si 2.308 1.333 11.691", "C 2.308 1.333 13.594", "Si 0.769 2.221 14.217", "C 0.769 2.221 16.118", "Si 2.308 1.333 16.736", "C 2.308 1.333 18.630", "Si 2.308 3.110 19.257"]}}, "free_path": {"highest_energy_mJ_per_m2": {"r2SCAN": 3918, "HSE06": 3989, "PBEsol": 3528, "LDA": 3643}, "agreement": "The methods agree on the sign. They span 461, or 12% of their mean size.", "its_share_of_the_vector": 0.5, "curve_r2SCAN": {"share_of_the_vector": [0.083, 0.167, 0.25, 0.333, 0.417, 0.5, 0.583, 0.667, 0.75, 0.833, 0.917], "energy_mJ_per_m2": [203, 797, 1710, 2754, 3594, 3918, 3594, 2754, 1710, 797, 203], "restoring_stress_GPa": [15.78, 30.1, 39.94, 39.15, 24.12, 0.0, -24.12, -39.15, -39.94, -30.1, -15.78], "expansion_along_the_normal_ang": [0.0, 0.01, 0.02, 0.04, 0.06, 0.07, 0.06, 0.04, 0.02, 0.01, 0.0], "move_to_the_side_ang": [-0.01, -0.05, -0.11, -0.2, -0.32, -0.39, -0.32, -0.2, -0.11, -0.05, -0.01], "shortest_distance_across_the_plane_ang": ["Si–C 1.91", "Si–C 1.95", "Si–C 2.03", "Si–C 2.15", "Si–C 2.30", "Si–C 2.47", "Si–C 2.30", "Si–C 2.15", "Si–C 2.03", "Si–C 1.95", "Si–C 1.91"]}, "at_the_highest_point_r2SCAN": {"on_the_coarser_mesh_mJ_per_m2": 3913, "nearest_inequivalent_atoms": [{"element": "Si", "height_ang": -3.5, "neighbours_ang": "3 C at 1.884, 1 C at 1.892", "bader_charge_e": 2.88}, {"element": "C", "height_ang": -1.61, "neighbours_ang": "1 Si at 1.857, 1 Si at 1.892, 2 Si at 1.913", "bader_charge_e": -2.84}, {"element": "Si", "height_ang": -0.95, "neighbours_ang": "1 C at 1.857, 2 C at 1.913", "bader_charge_e": 2.6}, {"element": "C", "height_ang": 0.95, "neighbours_ang": "1 Si at 1.868, 2 Si at 1.899", "bader_charge_e": -2.64}, {"element": "Si", "height_ang": 1.59, "neighbours_ang": "1 C at 1.868, 3 C at 1.899", "bader_charge_e": 2.85}, {"element": "C", "height_ang": 3.49, "neighbours_ang": "3 Si at 1.884, 1 Si at 1.900", "bader_charge_e": -2.89}], "cell_ang": [[3.078, 0.0, 0.0], [1.539, 2.665, 0.0], [-0.428, 1.53, 20.224]], "atoms_ang": ["C 3.090 1.784 0.910", "Si 1.551 2.672 1.534", "C 1.552 2.673 3.423", "Si 1.552 0.896 4.055", "C 1.548 0.893 5.950", "Si 1.547 2.670 6.577", "C 1.593 2.697 8.468", "Si 3.167 1.828 9.125", "C 2.662 3.314 11.032", "Si 2.643 1.526 11.673", "C 2.659 1.535 13.573", "Si 1.120 2.424 14.197", "C 1.121 2.424 16.096", "Si 2.660 1.536 16.717", "C 2.660 1.536 18.608", "Si 2.661 3.313 19.238"]}}, "perfect_crystal_r2SCAN": {"space_group": "P6_3mc (186)", "unstrained_cell_to_which_the_indices_refer": {"a_ang": 3.078, "b_ang": 3.078, "c_ang": 10.076, "alpha": 90.0, "beta": 90.0, "gamma": 120.0}, "bulk_modulus_at_fixed_shape_and_sites_GPa": 227, "unstrained_gap_eV": 2.61, "atoms": [{"element": "C", "neighbours_ang": "3 Si at 1.883, 1 Si at 1.895", "bader_charge_e": -2.89}, {"element": "Si", "neighbours_ang": "3 C at 1.883, 1 C at 1.889", "bader_charge_e": 2.9}, {"element": "C", "neighbours_ang": "4 Si at 1.887", "bader_charge_e": -2.9}, {"element": "Si", "neighbours_ang": "3 C at 1.886, 1 C at 1.895", "bader_charge_e": 2.88}]}, "run_times": ["r²SCAN relaxation of the perfect crystal, in the DFT code (8 atoms): 12 s on 8 vCPUs (AMD EPYC).", "a search of paths of slip on the learned potential PET-MAD (16 atoms): 24 s on 16 vCPUs (Intel Xeon).", "r²SCAN single points of the perfect crystal, in the DFT code (16 atoms): 19 s on 8 vCPUs (AMD EPYC).", "r²SCAN relaxations and single points along a slip, in the DFT code, 3 runs (16 atoms): 45 to 785 s each on 16 vCPUs (AMD EPYC).", "HSE06 single points on r²SCAN's structures, in the DFT code (16 atoms): 88 s on 16 vCPUs (AMD EPYC).", "PBEsol search for the perfect crystal's volume, in the DFT code (8 atoms): 4 s on 8 vCPUs (AMD EPYC).", "PBEsol single points on r²SCAN's structures, in the DFT code (16 atoms): 43 s on 16 vCPUs (AMD EPYC).", "LDA search for the perfect crystal's volume, in the DFT code (8 atoms): 5 s on 8 vCPUs (AMD EPYC).", "LDA single points on r²SCAN's structures, in the DFT code (16 atoms): 52 s on 16 vCPUs (AMD EPYC)."]}